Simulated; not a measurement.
{"material": "amorphous Si₈₃Ta₁₇ oxynitride with 12% N", "family": "silicate, aluminate and oxynitride glasses", "design": {"Al": 0, "Mg": 0, "Sr": 0, "La": 0, "Y": 0, "Sc": 0, "Ta": 17, "Ti": 0, "nitrogen": 12}, "nominal_atomic_percent": {"Si": 27.98, "Ta": 5.73, "O": 58.34, "N": 7.96}, "method": "One small cell of this glass, which a learned potential quenched from the melt. r²SCAN in the DFT code relaxed the atoms without spin, in a cell whose volume the potential had set, and HSE06 was run on the result. A gap lies between a cell's highest filled and lowest empty levels at Γ, so tail and defect states count. The formation energy is from the elements' crystals and O₂ and N₂ molecules, with no correction. The quench is many orders of magnitude faster than any real melt's, and the glass has no hydrogen or pores, so a deposited film may be denser or lighter. This composition may crystallise, unmix or lose nitrogen when it is really melted.", "check_against_measurements": "None of these values has been checked against measurements.", "atoms_in_the_cell": {"N": 7, "O": 48, "Si": 23, "Ta": 5}, "shows_crystalline_order": false, "formation_energy_ev_per_atom": -2.592, "r2scan_gap_ev": 3.041, "hse06_gap_ev": 3.998, "relaxation": {"converged": true, "steps": 6, "energy_change_ev": -0.155, "largest_force_left_ev_per_angstrom": 0.05}, "structure_from_the_learned_potential": {"cubic_cell_side_angstrom": 10.709, "positions_angstrom": {"N": [[3.604, 2.56, 8.912], [1.37, 6.221, 0.514], [4.815, 0.776, 7.271], [1.529, 8.882, 9.77], [4.652, 3.259, 5.907], [4.512, 3.041, 3.045], [4.406, 9.163, 8.926]], "O": [[0.467, 8.461, 5.693], [6.917, 9.893, 3.952], [1.344, 1.121, 9.438], [0.626, 0.228, 4.911], [1.706, 2.127, 3.329], [5.989, 7.847, 1.771], [5.276, 5.41, 1.674], [4.94, 6.1, 6.497], [3.692, 4.783, 10.444], [7.139, 0.064, 9.432], [10.014, 4.329, 7.761], [8.594, 1.841, 0.098], [9.727, 6.17, 5.841], [9.775, 2.21, 2.429], [6.484, 1.719, 4.553], [1.33, 5.067, 6.161], [4.1, 0.784, 4.726], [3.871, 7.573, 0.33], [7.175, 4.899, 6.03], [8.895, 0.873, 4.627], [2.669, 6.685, 8.99], [0.801, 6.424, 3.355], [8.279, 9.983, 0.983], [10.428, 3.159, 5.329], [2.929, 2.512, 0.886], [1.47, 4.039, 9.479], [0.333, 10.247, 7.575], [8.166, 7.676, 10.408], [8.156, 6.141, 8.146], [2.767, 7.204, 5.436], [6.02, 6.46, 10.038], [5.103, 7.363, 4.173], [7.268, 3.717, 2.055], [2.537, 10.111, 6.359], [7.155, 10.523, 6.479], [4.74, 8.991, 6.107], [10.248, 4.659, 1.839], [2.196, 4.507, 2.412], [5.762, 3.736, 7.958], [10.456, 6.645, 9.224], [8.963, 4.547, 10.213], [9.869, 10.445, 9.778], [1.316, 2.662, 7.304], [10.329, 8.193, 0.835], [7.529, 7.343, 5.215], [8.395, 7.809, 2.506], [5.424, 3.037, 0.439], [6.88, 8.251, 8.097]], "Si": [[4.932, 2.218, 4.538], [0.951, 5.465, 2.002], [0.558, 7.525, 10.401], [0.671, 10.336, 9.17], [5.626, 4.59, 6.529], [7.379, 0.409, 5.004], [2.795, 2.991, 2.472], [8.745, 8.419, 1.037], [8.461, 0.268, 10.39], [3.957, 3.169, 10.479], [0.965, 9.948, 6.136], [4.694, 2.48, 7.541], [4.37, 7.4, 5.625], [4.039, 10.54, 6.06], [8.161, 6.189, 6.157], [2.286, 5.423, 9.987], [9.514, 5.346, 8.914], [7.218, 7.173, 9.218], [5.621, 3.828, 1.881], [1.888, 2.541, 8.817], [5.237, 6.795, 0.771], [0.395, 3.837, 6.652], [3.219, 8.192, 9.617]], "Ta": [[0.91, 6.686, 5.212], [6.78, 8.096, 3.549], [8.902, 3.425, 1.157], [10.55, 1.747, 4.089], [5.933, 9.975, 8.152]]}}, "structure_relaxed_by_dft": {"cubic_cell_side_angstrom": 10.709, "positions_angstrom": {"N": [[3.596, 2.57, 8.905], [1.366, 6.216, 0.514], [4.812, 0.778, 7.28], [1.533, 8.869, 9.782], [4.662, 3.252, 5.902], [4.508, 3.041, 3.022], [4.446, 9.144, 8.98]], "O": [[0.48, 8.461, 5.689], [6.922, 9.899, 3.919], [1.331, 1.129, 9.437], [0.625, 0.252, 4.949], [1.678, 2.169, 3.318], [5.997, 7.88, 1.763], [5.306, 5.419, 1.688], [4.93, 6.114, 6.5], [3.682, 4.768, 10.474], [7.137, 0.013, 9.449], [10.012, 4.337, 7.761], [8.556, 1.821, 0.109], [9.717, 6.167, 5.795], [9.773, 2.204, 2.414], [6.464, 1.717, 4.526], [1.331, 5.093, 6.188], [4.06, 0.797, 4.723], [3.859, 7.551, 0.361], [7.169, 4.907, 6.024], [8.878, 0.935, 4.608], [2.682, 6.663, 8.99], [0.778, 6.416, 3.367], [8.297, 9.973, 1.011], [10.448, 3.179, 5.324], [2.93, 2.506, 0.882], [1.458, 4.036, 9.489], [0.335, 10.237, 7.595], [8.165, 7.717, 10.386], [8.157, 6.124, 8.17], [2.778, 7.189, 5.387], [6.022, 6.489, 10.044], [5.113, 7.371, 4.166], [7.28, 3.719, 2.051], [2.542, 10.083, 6.367], [7.162, 10.547, 6.459], [4.75, 9.004, 6.117], [10.235, 4.667, 1.843], [2.198, 4.51, 2.391], [5.733, 3.752, 7.967], [10.456, 6.637, 9.23], [8.994, 4.512, 10.218], [9.868, 10.44, 9.793], [1.319, 2.671, 7.301], [10.327, 8.177, 0.844], [7.54, 7.369, 5.203], [8.405, 7.773, 2.498], [5.435, 3.047, 0.421], [6.888, 8.222, 8.045]], "Si": [[4.914, 2.215, 4.523], [0.943, 5.46, 2.004], [0.554, 7.522, 10.411], [0.668, 10.337, 9.189], [5.614, 4.596, 6.536], [7.373, 0.426, 4.991], [2.79, 2.991, 2.456], [8.743, 8.406, 1.038], [8.451, 0.238, 10.41], [3.961, 3.161, 10.476], [0.967, 9.944, 6.151], [4.693, 2.474, 7.528], [4.382, 7.409, 5.605], [4.035, 10.566, 6.068], [8.156, 6.198, 6.125], [2.29, 5.414, 9.999], [9.509, 5.34, 8.929], [7.216, 7.181, 9.204], [5.626, 3.824, 1.859], [1.882, 2.542, 8.823], [5.25, 6.81, 0.78], [0.403, 3.853, 6.664], [3.224, 8.167, 9.64]], "Ta": [[0.922, 6.69, 5.212], [6.795, 8.104, 3.534], [8.92, 3.386, 1.167], [10.557, 1.752, 4.107], [5.937, 9.938, 8.153]]}}, "run_times": ["a learned potential's quench at 7 K/ps in LAMMPS, 4 melts to a run, 4 runs (398 to 403 atoms): 3,013 to 4,165 s each on 4 vCPUs (AMD EPYC, Intel Xeon).", "a learned potential's quench of 6 small cells in LAMMPS (77 atoms): 168 s on 4 vCPUs (Intel Xeon).", "r²SCAN relaxation, 6 runs (77 to 83 atoms): 25 to 144 s each on 16 vCPUs (AMD EPYC, Intel Xeon).", "r²SCAN single point, 6 runs (77 to 83 atoms): 6 to 9 s each on 16 vCPUs (AMD EPYC, Intel Xeon).", "HSE06 single point, 6 runs (77 to 83 atoms): 13 to 19 s each on 16 vCPUs (AMD EPYC, Intel Xeon)."]}